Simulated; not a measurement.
{"formula": "Sc6Mn5Al7", "space_group": "P6_3/mcm", "property": "magnetic ground state among collinear orders", "method": {"name": "r²SCAN", "program": "dft", "known_error": "On metals of V to Ni other than oxides and halides in our tests, it told rightly whether a magnet has a net moment or is an antiferromagnet in 82 of 96, made strong magnets' net moments 14% too large on average, and gave moments to 13 of 22 that have no magnetic order. Its competing phases and elements may have used any of our builds. Put on one zero, their energies agreed within 0.13 meV per atom in nine of ten, but about one magnetic run in fifty ended in another state."}, "notes": ["The moments are spins alone, and a site's is that within a sphere whose radius is about 0.4 of its atom's shortest bond.", "A label such as Mn1 counts that element's sites, in the structure's order.", "Moments that are too large can reverse the polarisation's sign, as they do in iron.", "In our tests r²SCAN made most magnetic metals' net moments too large, a few by over half. A weak moment can be several times too large, and even a large one may not be real."], "caution": "Some of these results are doubtful; see the notes after them.", "structure": {"cell": {"a": 9.233, "c": 8.589}, "sites": [["Sc", "12k", 0.3325, 0, 0.0598], ["Mn", "4d", "1/3", "2/3", 0], ["Mn", "6g", 0.8373, 0, 0.25], ["Al", "2b", 0, 0, 0], ["Al", "12j", 0.1659, 0.6754, 0.25]], "relaxed_in": "r²SCAN", "starting_structure": "a guess, made by putting other elements into another crystal's structure, and relaxing or resizing it with learned potentials"}, "values": {"magnetic_order": "ferrimagnetic", "kind_of_order_is_decided_in_this_method": false, "net_moment_μB_per_formula_unit": 7.91, "magnetisation_T": 0.29, "site_moments_μB": {"Sc": [-0.24, -0.31], "Mn1": 3.55, "Mn2": [3.41, -3.37], "Al2": [-0.02, -0.05]}, "spin_polarisation_at_fermi_level_percent": -23, "list_of_orders": [{"order": "parallel spins", "energy_meV_per_magnetic_atom": 0}, {"order": "spins opposed in 2/3 of the Mn2–Mn2 pairs at 2.68 Å, none of the Mn1–Mn1 pairs at 4.27 Å, 1/3 of the Mn2–Mn2 pairs at 4.54 Å and 1/6 of the Mn1–Mn2 pairs at 4.61 Å", "energy_meV_per_magnetic_atom": 5.9}, {"order": "the ground state's order (spins opposed in 2/3 of the Mn2–Mn2 pairs at 2.68 Å, none of the Mn1–Mn1 pairs at 4.27 Å, 2/3 of the Mn2–Mn2 pairs at 4.54 Å and 1/3 of the Mn1–Mn2 pairs at 4.61 Å)", "energy_meV_per_magnetic_atom": 13.6}]}, "ground_state": {"method": "r²SCAN", "program": "dft", "energy_above_hull_meV_per_atom": 0}, "notes_on_the_results": {"notes": ["By their coarse meshes of k-points, the list's energies can be several meV off.", "The polarisation is averaged over about 0.1 eV, and is negative since it favours the minority spin.", "The magnetic order is undecided, since the lowest states are too close to rank with confidence. One of them has opposed spins and no net moment, and the values are for another. Spins are opposed in 2/3 of the Mn2–Mn2 pairs at 2.60 Å.", "This is the lowest state found from 13 collinear starts. The list's distances and energies, per Mn, are from rougher runs with fewer k-points, on the structure relaxed from parallel spins. With the two compared states relaxed and with the full k-points, this state lies 4.3 meV per Mn below parallel spins. The list leaves out further states, from +15.8 up.", "By our own fit to the orders' energies, the couplings compete. So a non-collinear order, which this search leaves out, is likely to be lower.", "In its magnetic order, a distortion strains the crystal by up to 0.6% and shifts atoms by up to 0.05 Å, which is averaged out in the structure that is given."]}}